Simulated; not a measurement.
{"material": "I-42d AgInS₂(101) on I-42d AgGaSe₂(101)", "family": "junctions of semiconductors and insulators", "design": {"substrate": "AgGaSe2", "film": "AgInS2", "fit": 1}, "method": "One abrupt interface between two stoichiometric slabs in vacuum, at 0 K, with the film strained to the substrate. Indices are on the axes of each space group's standard setting. Each crystal was relaxed beforehand in r²SCAN+rVV10 in VASP. The learned potential PET-MAD ranked its faces and endings, and with D3 chose the arrangement, and but for magnetic metals and some other magnets set the film's thinning and inner displacements and each slab's far face, which DFT holds as they are. r²SCAN+rVV10 in our DFT code (PAW, 480 eV, dipole correction) relaxed up to 6 Å on each side of the interface, and the same atoms of each slab alone, for up to three pairs of endings. The values are those of the pair with the highest work of separation less the cost of its two cuts, which is the potential's less what the bare slabs gain in DFT. Band edges are those of the unstrained bulk crystals in HSE06, plus any spin–orbit shift from r²SCAN in VASP, lined up by the atoms' potentials in each slab's middle, and followed to the interface along any field there.", "check_against_measurements": {"summary": "The valence offsets were compared with published measurements on 103 pairs, whatever face was measured, and the conduction offsets on 40, many of them derived from measured gaps. They were 0.91 and 0.93 eV off (root mean square). Half of the valence offsets were within 0.38 eV, but 19 missed by over 1 eV, and the worst by 3.9 eV. Sorted afterwards, those with a face that is said to be made neutral by a partly filled plane, or with a warning of a field, did no better than predicting no change, and those with a gap of over 6 eV were about 1.2 eV off. The work and the dipole are unchecked. About a fifth of the library was added after this comparison: most of its magnets, ordered alloys and semimetals, every crystal of over 24 atoms, and those with Pr, Nd or a noble gas.", "properties": {"valence offset": {"bar": "missed, with a mean error in a change of 0.92 eV, against a bar of 0.35 and 1.76 for predicting no change", "least_change_taken_as_resolved": "0.95 eV"}, "conduction offset": {"bar": "missed, with a mean error in a change of 0.70 eV, against a bar of 0.35 and 1.42 for predicting no change", "least_change_taken_as_resolved": "0.95 eV"}}}, "known_limit": "Our DFT code often warns that a k-mesh, which is shifted off Γ, lacks the crystal's symmetry. For 107 bulk crystals with that warning, the HSE06 gaps were within 0.1 eV of VASP's. Its effect on the slabs is untested.", "warnings": ["Nothing tests how far the two crystals would react in time, or whether this interface could be grown. Other faces, endings or oxygen contents can give very different values."], "substrate": {"formula": "AgGaSe2", "space_group": "I-42d", "lattice_lengths_A": [5.982, 5.982, 10.955], "face": "(101)", "cells_in_the_ending": 1, "outer_planes_before_relaxing": "Ag, Se at 0.7 Å, Ag at 1.3 Å, Se at 2.1 Å", "on_the_relaxed_bare_face": "each element's outermost atom lies at a depth of 0.0 Å for Se, 0.5 Å for Ag and 2.2 Å for Ga", "hse06_gap_eV": 1.39, "r2scan_rvv10_gap_without_spin_orbit_coupling_eV": 0.83, "spin_orbit_coupling_included": true, "bare_ionisation_energy_eV": 5.78, "bare_electron_affinity_eV": 4.39}, "film": {"formula": "AgInS2", "space_group": "I-42d", "lattice_lengths_A": [5.877, 5.877, 11.228], "face": "(101)", "cells_in_the_ending": 1, "outer_planes_before_relaxing": "S, In at 0.6 Å, S at 1.2 Å, In at 1.9 Å", "on_the_relaxed_bare_face": "each element's outermost atom lies at a depth of 0.0 Å for S, 1.2 Å for In and 3.1 Å for Ag", "note": "The lattice lengths are the unstrained crystal's, and the bare levels the strained film's.", "hse06_gap_eV": 1.45, "r2scan_rvv10_gap_without_spin_orbit_coupling_eV": 0.78, "spin_orbit_coupling_included": true, "bare_ionisation_energy_eV": 6.39, "bare_electron_affinity_eV": 4.94}, "fit": "1 cell of AgInS₂(101) on 1 of AgGaSe₂(101), with [010] along [010], in 37.3 Å² and 80 atoms; the film is strained by +1.8% and −1.5% in the plane and −0.4% along its normal", "values": {"valence_offset_eV": -0.35, "conduction_offset_eV": -0.28, "work_of_separation_J_per_m2": 1.08, "shortest_distance_across_A": 2.53, "interface_dipole_eV": 0.27, "alignment": "staggered (type II), with the lower conduction edge in AgInS₂ and the higher valence edge in AgGaSe₂"}, "standard_errors": {"work_of_separation_J_per_m2": 0.02, "valence_offset_eV": 0.03, "conduction_offset_eV": 0.03, "interface_dipole_eV": 0.2, "shortest_distance_across_A": 0.12}, "definitions": {"valence_offset_eV": "The film's valence edge less the substrate's.", "conduction_offset_eV": "The film's conduction edge less the substrate's.", "work_of_separation_J_per_m2": "The energy to part the interface into two relaxed slabs, with the film still strained.", "shortest_distance_across_A": "The shortest distance between an atom of the substrate and one of the film.", "interface_dipole_eV": "How far joining raises the film's levels against the substrate's, from where a common vacuum level puts them.", "standard_errors": "Rough allowances for tied endings, a field in a slab, charge in r²SCAN's bands or a semimetal's gap on the k-mesh. They aren't statistical, and leave out the method's own error."}, "search": ["the learned potential PET-MAD, with D3's dispersion, relaxed 128 placings of 4 pairs of endings, and has a work of separation of 1.03 J/m² for this one", "AgGaSe₂ ends, before relaxing and in one cell of its face, in Ag, Se at 0.7 Å, Ag at 1.3 Å, Se at 2.1 Å", "AgInS₂ ends, before relaxing and in one cell of its face, in S, In at 0.6 Å, S at 1.2 Å, In at 1.9 Å"], "other_endings": ["in the same DFT with AgGaSe₂ ending in Se, Ga at 0.5 Å, Se at 1.2 Å, Ga at 1.8 Å and AgInS₂ ending in Ag, S at 0.7 Å, Ag at 1.3 Å, S at 2.0 Å, which ranks 0.04 J/m² behind: valence offset −0.40 eV, conduction offset −0.33 eV, dipole −0.14 eV and work of separation 1.03 J/m², with a bare ionisation energy of 5.99 eV for AgGaSe₂, a bare ionisation energy of 6.24 eV for AgInS₂ and S–Ga nearest across (its joined cell's furthest atom, of Ag, moved 0.10 Å)", "in the same DFT with AgGaSe₂ ending in Se, Ga at 0.5 Å, Se at 1.2 Å, Ga at 1.8 Å, which ranks 0.09 J/m² behind: valence offset −0.24 eV, conduction offset −0.18 eV, dipole +0.16 eV and work of separation 0.99 J/m², with a bare ionisation energy of 5.99 eV for AgGaSe₂ and S–Ga nearest across (its joined cell's furthest atom, of Ga, moved 0.19 Å)", "another pair of endings ties with the first, in this ranking or in the potential's alone, so its values could have come first"], "bonding": "shortest distance across 2.53 Å (S–Ag, the film's atom first); contacts within 1.17 times their covalent radii and 0.7 Å of both atoms' shortest: S–Ag 8.0 per nm² at 2.53–2.54 Å, In–Se 2.7 per nm² at 2.58 Å", "structure": {"cell_A": [[5.982, 0.0, 0.0], [2.991, 6.241, 0.0], [0.0, 0.0, 64.0]], "symbols": "Se Ga Se Ga Se Ag Se Ag Se Ga Se Ga Se Ag Se Ag Se Ga Se Ga Se Ag Se Ag Se Ga Se Ga Se Ag Se Ag Se Ga Se Ga Se Ag Se Ag Ag S Ag S In S In S Ag S Ag S In S In S Ag S Ag S In S In S Ag S Ag S In S In S Ag S Ag S In S In S", "substrate_atoms": 40, "positions_from_the_learned_potential_A": [[4.58, 3.97, 6.5], [5.63, 5.73, 7.59], [1.62, 1.6, 7.32], [2.99, 3.38, 8.18], [7.62, 5.36, 8.81], [6.14, 1.22, 9.48], [4.27, 2.93, 10.2], [5.98, 4.85, 10.82], [1.5, 0.62, 11.67], [2.99, 2.45, 12.17], [7.66, 4.37, 12.82], [5.98, 0.05, 13.48], [4.49, 1.88, 13.97], [5.98, 3.88, 14.79], [4.3, 5.8, 15.45], [2.99, 1.48, 16.1], [7.48, 3.49, 16.92], [2.99, 5.32, 17.42], [4.67, 0.99, 18.07], [5.98, 2.91, 18.73], [4.49, 4.74, 19.22], [2.99, 0.51, 20.04], [1.31, 2.43, 20.7], [2.99, 4.34, 21.35], [4.49, 0.11, 22.17], [5.98, 1.94, 22.67], [4.67, 3.86, 23.32], [5.98, 5.78, 23.98], [1.5, 1.37, 24.47], [2.99, 3.37, 25.29], [7.29, 5.29, 25.95], [6.02, 0.93, 26.63], [4.51, 2.96, 27.39], [5.99, 4.79, 27.91], [1.69, 0.46, 28.61], [3.02, 2.38, 29.19], [7.49, 4.2, 29.71], [8.95, 6.2, 30.57], [4.38, 1.98, 31.13], [6.04, 3.93, 31.89], [5.79, 4.38, 56.89], [4.03, 2.94, 57.5], [5.61, 1.61, 56.13], [7.53, 5.52, 55.77], [3.0, 3.51, 55.37], [1.53, 1.65, 54.58], [5.89, 5.93, 53.93], [4.38, 4.07, 53.36], [5.92, 2.15, 52.65], [4.33, 0.27, 52.0], [2.92, 4.63, 51.35], [1.41, 2.7, 50.66], [2.91, 0.83, 50.06], [4.47, 5.16, 49.41], [5.9, 3.26, 48.76], [4.4, 1.39, 48.16], [2.93, 5.7, 47.47], [7.32, 3.82, 46.82], [2.92, 1.94, 46.17], [1.41, 0.01, 45.47], [5.9, 4.39, 44.87], [4.47, 2.48, 44.22], [5.9, 0.57, 43.57], [7.39, 4.95, 42.98], [2.93, 3.02, 42.28], [1.34, 1.14, 41.63], [5.91, 5.5, 40.98], [4.4, 3.57, 40.28], [5.9, 1.7, 39.68], [7.46, 6.04, 39.04], [2.91, 4.13, 38.39], [1.41, 2.26, 37.79], [2.96, 0.35, 37.07], [4.33, 4.71, 36.45], [5.87, 2.81, 35.82], [4.41, 0.86, 35.05], [2.91, 5.22, 34.5], [7.47, 3.3, 33.88], [2.9, 1.4, 33.16], [4.41, 5.74, 32.6]], "relaxed_positions_A": [[4.58, 3.97, 6.5], [5.63, 5.73, 7.59], [1.62, 1.6, 7.32], [2.99, 3.38, 8.18], [7.62, 5.36, 8.81], [6.14, 1.22, 9.48], [4.27, 2.93, 10.2], [5.98, 4.85, 10.82], [1.5, 0.62, 11.67], [2.99, 2.45, 12.17], [7.66, 4.37, 12.82], [5.98, 0.05, 13.48], [4.49, 1.88, 13.97], [5.98, 3.88, 14.79], [4.3, 5.8, 15.45], [2.99, 1.48, 16.1], [7.48, 3.49, 16.92], [2.99, 5.32, 17.42], [4.67, 0.99, 18.07], [5.98, 2.91, 18.73], [4.49, 4.74, 19.22], [2.99, 0.51, 20.04], [1.31, 2.43, 20.7], [2.99, 4.34, 21.35], [4.49, 0.11, 22.17], [5.98, 1.94, 22.67], [4.67, 3.86, 23.32], [5.98, 5.78, 23.98], [1.5, 1.37, 24.47], [2.99, 3.37, 25.29], [7.29, 5.29, 25.95], [6.02, 0.93, 26.63], [4.51, 2.96, 27.39], [5.99, 4.79, 27.91], [1.69, 0.46, 28.61], [3.02, 2.38, 29.19], [7.49, 4.2, 29.71], [8.95, 6.2, 30.57], [4.38, 1.98, 31.13], [6.04, 3.93, 31.89], [5.79, 4.38, 56.89], [4.03, 2.94, 57.5], [5.61, 1.61, 56.13], [7.53, 5.52, 55.77], [3.0, 3.51, 55.37], [1.53, 1.65, 54.58], [5.89, 5.93, 53.93], [4.38, 4.07, 53.36], [5.92, 2.15, 52.65], [4.33, 0.27, 52.0], [2.92, 4.63, 51.35], [1.41, 2.7, 50.66], [2.91, 0.83, 50.06], [4.47, 5.16, 49.41], [5.9, 3.26, 48.76], [4.4, 1.39, 48.16], [2.93, 5.7, 47.47], [7.32, 3.82, 46.82], [2.92, 1.94, 46.17], [1.41, 0.01, 45.47], [5.9, 4.39, 44.87], [4.47, 2.48, 44.22], [5.9, 0.57, 43.57], [7.39, 4.95, 42.98], [2.93, 3.02, 42.28], [1.34, 1.14, 41.63], [5.91, 5.5, 40.98], [4.4, 3.57, 40.28], [5.9, 1.7, 39.68], [7.46, 6.04, 39.04], [2.91, 4.13, 38.39], [1.41, 2.26, 37.79], [2.96, 0.35, 37.07], [4.33, 4.71, 36.45], [5.87, 2.81, 35.82], [4.41, 0.86, 35.05], [2.91, 5.22, 34.5], [7.47, 3.3, 33.88], [2.9, 1.4, 33.16], [4.41, 5.74, 32.6]], "largest_force_eV_per_A": 0.041}, "run_times": ["structure search with the learned potential PET-MAD and D3 (80 atoms): 244 s on 16 vCPUs (AMD EPYC).", "r²SCAN+rVV10 potentials and edges of a bulk crystal in our DFT code, 2 runs (8 atoms): 7 s each on 16 vCPUs (AMD EPYC, Intel Xeon).", "HSE06 band edges of a bulk crystal in our DFT code, 2 runs (8 atoms): 15 to 20 s each on 16 vCPUs (AMD EPYC).", "r²SCAN+rVV10 relaxation of a slab in our DFT code, 7 runs (40 to 80 atoms): 42 to 320 s each on 16 vCPUs (Intel Xeon).", "r²SCAN+rVV10 single point of a slab in our DFT code, 7 runs (40 to 80 atoms): 27 to 137 s each on 16 vCPUs (AMD EPYC, Intel Xeon)."]}